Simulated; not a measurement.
{"material": "P6₃mc CdSe(10-10) on Fm-3m LaP(100)", "family": "junctions of semiconductors and insulators", "design": {"substrate": "LaP", "film": "CdSe", "fit": 1}, "method": "One abrupt interface between two stoichiometric slabs in vacuum, at 0 K, with the film strained to the substrate. Indices are on the axes of each space group's standard setting. Each crystal was relaxed beforehand in r²SCAN+rVV10 in VASP. The learned potential PET-MAD ranked its faces and endings, and with D3 chose the arrangement, and but for magnetic metals and some other magnets set the film's thinning and inner displacements and each slab's far face, which DFT holds as they are. r²SCAN+rVV10 in our DFT code (PAW, 480 eV, dipole correction) relaxed up to 6 Å on each side of the interface, and the same atoms of each slab alone, for up to three pairs of endings. The values are those of the pair with the highest work of separation less the cost of its two cuts, which is the potential's less what the bare slabs gain in DFT. Band edges are those of the unstrained bulk crystals in HSE06, plus any spin–orbit shift from r²SCAN in VASP, lined up by the atoms' potentials in each slab's middle, and followed to the interface along any field there.", "check_against_measurements": {"summary": "The valence offsets were compared with published measurements on 103 pairs, whatever face was measured, and the conduction offsets on 40, many of them derived from measured gaps. They were 0.91 and 0.93 eV off (root mean square). Half of the valence offsets were within 0.38 eV, but 19 missed by over 1 eV, and the worst by 3.9 eV. Sorted afterwards, those with a face that is said to be made neutral by a partly filled plane, or with a warning of a field, did no better than predicting no change, and those with a gap of over 6 eV were about 1.2 eV off. The work and the dipole are unchecked. About a fifth of the library was added after this comparison: most of its magnets, ordered alloys and semimetals, every crystal of over 24 atoms, and those with Pr, Nd or a noble gas.", "properties": {"valence offset": {"bar": "missed, with a mean error in a change of 0.92 eV, against a bar of 0.35 and 1.76 for predicting no change", "least_change_taken_as_resolved": "0.95 eV"}, "conduction offset": {"bar": "missed, with a mean error in a change of 0.70 eV, against a bar of 0.35 and 1.42 for predicting no change", "least_change_taken_as_resolved": "0.95 eV"}}}, "known_limit": "Our DFT code often warns that a k-mesh, which is shifted off Γ, lacks the crystal's symmetry. For 107 bulk crystals with that warning, the HSE06 gaps were within 0.1 eV of VASP's. Its effect on the slabs is untested.", "warnings": ["Nothing tests how far the two crystals would react in time, or whether this interface could be grown. Other faces, endings or oxygen contents can give very different values."], "caution": "Some of these results are doubtful; see the notes after them.", "substrate": {"formula": "LaP", "space_group": "Fm-3m", "lattice_lengths_A": [6.05, 6.05, 6.05], "face": "(100)", "cells_in_the_ending": 1, "outer_planes_before_relaxing": "LaP, LaP at 3.0 Å", "on_the_relaxed_bare_face": "each element's outermost atom lies at a depth of 0.0 Å for P and 0.0 Å for La", "hse06_gap_eV": 0.07, "r2scan_rvv10_gap_without_spin_orbit_coupling_eV": 0.05, "spin_orbit_coupling_included": true, "bare_ionisation_energy_eV": 3.97, "bare_electron_affinity_eV": 3.9}, "film": {"formula": "CdSe", "space_group": "P6_3mc", "lattice_lengths_A": [4.328, 4.328, 7.049], "face": "(10-10)", "cells_in_the_ending": 1, "outer_planes_before_relaxing": "CdSe, CdSe at 1.2 Å", "on_the_relaxed_bare_face": "each element's outermost atom lies at a depth of 0.0 Å for Se and 0.8 Å for Cd", "note": "The lattice lengths are the unstrained crystal's, and the bare levels the strained film's.", "hse06_gap_eV": 1.46, "r2scan_rvv10_gap_without_spin_orbit_coupling_eV": 1.08, "spin_orbit_coupling_included": true, "bare_ionisation_energy_eV": 6.22, "bare_electron_affinity_eV": 4.76}, "fit": "3 cells of CdSe(10-10) on 5 of LaP(100), with [1-210] along [011], in 91.5 Å² and 152 atoms; the film is strained by +1.1% and −1.2% in the plane and +0.1% along its normal", "values": {"valence_offset_eV": -0.97, "conduction_offset_eV": 0.41, "work_of_separation_J_per_m2": 0.73, "shortest_distance_across_A": 2.59, "interface_dipole_eV": 1.28, "alignment": "straddling (type I), with the lower conduction edge in LaP and the higher valence edge in LaP"}, "standard_errors": {}, "definitions": {"valence_offset_eV": "The film's valence edge less the substrate's.", "conduction_offset_eV": "The film's conduction edge less the substrate's.", "work_of_separation_J_per_m2": "The energy to part the interface into two relaxed slabs, with the film still strained.", "shortest_distance_across_A": "The shortest distance between an atom of the substrate and one of the film.", "interface_dipole_eV": "How far joining raises the film's levels against the substrate's, from where a common vacuum level puts them."}, "search": ["the learned potential PET-MAD, with D3's dispersion, relaxed 32 placings, and has a work of separation of 0.75 J/m² for this one", "LaP ends, before relaxing and in one cell of its face, in LaP, LaP at 3.0 Å", "CdSe ends, before relaxing and in one cell of its face, in CdSe, CdSe at 1.2 Å"], "other_endings": [], "bonding": "shortest distance across 2.59 Å (Cd–P, the film's atom first); contacts within 1.17 times their covalent radii and 0.7 Å of both atoms' shortest: Cd–P 3.3 per nm² at 2.59–2.63 Å, Se–La 5.5 per nm² at 3.08–3.70 Å", "structure": {"cell_A": [[4.278, 0.0, 0.0], [0.0, 21.389, 0.0], [0.0, 0.0, 57.6]], "symbols": "La P La P La P La P La P La P La P La P La P La P La P La P La P La P La P La P La P La P La P La P La P La P La P La P La P La P La P La P La P La P La P La P La P La P La P La P La P La P La P La P Cd Se Cd Se Cd Se Cd Se Cd Se Cd Se Cd Se Cd Se Cd Se Cd Se Cd Se Cd Se Cd Se Cd Se Cd Se Cd Se Cd Se Cd Se Cd Se Cd Se Cd Se Cd Se Cd Se Cd Se Cd Se Cd Se Cd Se Cd Se Cd Se Cd Se Cd Se Cd Se Cd Se Cd Se Cd Se Cd Se", "substrate_atoms": 80, "positions_from_the_learned_potential_A": [[2.14, 2.15, 6.94], [4.28, 0.01, 6.89], [0.0, 0.01, 9.88], [2.13, 2.14, 9.85], [2.14, 2.14, 12.86], [0.0, 0.0, 12.86], [0.0, 0.0, 15.89], [2.14, 2.14, 15.89], [2.14, 2.14, 18.91], [0.0, 0.0, 18.91], [0.0, 0.0, 21.94], [2.14, 2.14, 21.94], [2.14, 2.12, 24.96], [4.26, 0.02, 24.95], [4.23, 21.26, 27.99], [2.16, 2.06, 27.94], [2.14, 6.43, 6.94], [4.28, 4.29, 6.89], [0.0, 4.29, 9.88], [2.13, 6.42, 9.85], [2.14, 6.42, 12.86], [0.0, 4.28, 12.86], [0.0, 4.28, 15.89], [2.14, 6.42, 15.89], [2.14, 6.42, 18.91], [0.0, 4.28, 18.91], [0.0, 4.28, 21.94], [2.14, 6.42, 21.94], [2.15, 6.38, 24.9], [4.27, 4.25, 24.98], [0.02, 4.31, 28.02], [2.13, 6.44, 27.78], [2.14, 10.71, 6.94], [4.28, 8.56, 6.89], [0.0, 8.56, 9.88], [2.13, 10.7, 9.85], [2.14, 10.69, 12.86], [4.28, 8.56, 12.86], [4.28, 8.56, 15.89], [2.14, 10.69, 15.89], [2.14, 10.69, 18.91], [4.28, 8.56, 18.91], [4.28, 8.56, 21.94], [2.14, 10.69, 21.94], [2.16, 10.68, 24.94], [0.01, 8.56, 24.91], [0.06, 8.42, 27.82], [2.16, 10.55, 27.88], [2.14, 14.98, 6.94], [4.28, 12.84, 6.89], [0.0, 12.84, 9.88], [2.13, 14.98, 9.85], [2.14, 14.97, 12.86], [0.0, 12.83, 12.86], [0.0, 12.83, 15.89], [2.14, 14.97, 15.89], [2.14, 14.97, 18.91], [0.0, 12.83, 18.91], [0.0, 12.83, 21.94], [2.14, 14.97, 21.94], [2.16, 14.98, 24.95], [0.01, 12.84, 25.09], [0.08, 12.82, 28.11], [2.2, 15.09, 28.0], [2.14, 19.26, 6.94], [4.28, 17.12, 6.89], [0.0, 17.12, 9.88], [2.13, 19.25, 9.85], [2.14, 19.25, 12.86], [0.0, 17.11, 12.86], [0.0, 17.11, 15.89], [2.14, 19.25, 15.89], [2.14, 19.25, 18.91], [0.0, 17.11, 18.91], [0.0, 17.11, 21.94], [2.14, 19.25, 21.94], [2.13, 19.28, 24.84], [4.27, 17.09, 24.9], [0.0, 17.27, 27.82], [2.0, 19.31, 27.62], [2.92, 20.56, 49.86], [2.93, 1.55, 50.71], [0.79, 2.22, 49.35], [0.78, 4.95, 49.23], [0.79, 20.08, 46.71], [0.78, 1.34, 46.81], [2.92, 2.21, 45.51], [2.92, 4.87, 45.51], [2.92, 20.03, 43.02], [2.92, 1.31, 43.03], [0.78, 2.21, 41.76], [0.78, 4.87, 41.75], [0.78, 20.03, 39.26], [0.78, 1.31, 39.27], [2.92, 2.21, 38.01], [2.92, 4.87, 38.0], [2.92, 20.03, 35.51], [2.92, 1.31, 35.52], [0.78, 2.15, 34.17], [0.79, 4.86, 34.25], [1.34, 19.71, 31.71], [0.57, 0.99, 31.72], [2.63, 2.05, 30.51], [3.02, 4.68, 30.77], [2.92, 13.44, 49.86], [2.93, 15.81, 50.71], [0.79, 16.48, 49.35], [0.78, 19.21, 49.23], [0.79, 12.95, 46.71], [0.78, 15.6, 46.81], [2.92, 16.47, 45.51], [2.92, 19.13, 45.51], [2.92, 12.9, 43.02], [2.92, 15.57, 43.03], [0.78, 16.47, 41.76], [0.78, 19.13, 41.75], [0.78, 12.9, 39.26], [0.78, 15.57, 39.27], [2.92, 16.47, 38.01], [2.92, 19.13, 38.0], [2.92, 12.9, 35.51], [2.92, 15.57, 35.52], [0.79, 16.59, 34.4], [0.82, 19.18, 34.25], [0.73, 13.12, 32.18], [0.5, 15.7, 31.91], [2.6, 15.99, 30.42], [3.5, 18.85, 30.45], [2.92, 6.31, 49.86], [2.93, 8.68, 50.71], [0.79, 9.35, 49.35], [0.78, 12.08, 49.23], [0.79, 5.82, 46.71], [0.78, 8.47, 46.81], [2.92, 9.34, 45.51], [2.92, 12.0, 45.51], [2.92, 5.78, 43.02], [2.92, 8.44, 43.03], [0.78, 9.34, 41.76], [0.78, 12.0, 41.75], [0.78, 5.78, 39.26], [0.78, 8.44, 39.27], [2.92, 9.34, 38.01], [2.92, 12.0, 38.0], [2.92, 5.78, 35.51], [2.92, 8.44, 35.52], [0.78, 9.18, 34.13], [0.79, 11.86, 34.4], [0.88, 5.85, 31.8], [0.37, 8.53, 31.52], [2.39, 9.84, 30.42], [2.88, 12.42, 30.78]], "relaxed_positions_A": [[2.14, 2.15, 6.94], [4.28, 0.01, 6.89], [0.0, 0.01, 9.88], [2.13, 2.14, 9.85], [2.14, 2.14, 12.86], [0.0, 0.0, 12.86], [0.0, 0.0, 15.89], [2.14, 2.14, 15.89], [2.14, 2.14, 18.91], [0.0, 0.0, 18.91], [0.0, 0.0, 21.94], [2.14, 2.14, 21.94], [2.15, 2.12, 24.99], [4.27, 0.03, 24.96], [4.23, 21.27, 28.02], [2.16, 2.07, 27.98], [2.14, 6.43, 6.94], [4.28, 4.29, 6.89], [0.0, 4.29, 9.88], [2.13, 6.42, 9.85], [2.14, 6.42, 12.86], [0.0, 4.28, 12.86], [0.0, 4.28, 15.89], [2.14, 6.42, 15.89], [2.14, 6.42, 18.91], [0.0, 4.28, 18.91], [0.0, 4.28, 21.94], [2.14, 6.42, 21.94], [2.16, 6.37, 24.92], [4.29, 4.25, 24.99], [0.03, 4.32, 28.05], [2.14, 6.44, 27.81], [2.14, 10.71, 6.94], [4.28, 8.56, 6.89], [0.0, 8.56, 9.88], [2.13, 10.7, 9.85], [2.14, 10.69, 12.86], [4.28, 8.56, 12.86], [4.28, 8.56, 15.89], [2.14, 10.69, 15.89], [2.14, 10.69, 18.91], [4.28, 8.56, 18.91], [4.28, 8.56, 21.94], [2.14, 10.69, 21.94], [2.17, 10.68, 24.97], [0.02, 8.56, 24.93], [0.06, 8.43, 27.85], [2.17, 10.55, 27.92], [2.14, 14.98, 6.94], [4.28, 12.84, 6.89], [0.0, 12.84, 9.88], [2.13, 14.98, 9.85], [2.14, 14.97, 12.86], [0.0, 12.83, 12.86], [0.0, 12.83, 15.89], [2.14, 14.97, 15.89], [2.14, 14.97, 18.91], [0.0, 12.83, 18.91], [0.0, 12.83, 21.94], [2.14, 14.97, 21.94], [2.17, 14.98, 24.99], [0.02, 12.84, 25.11], [0.07, 12.82, 28.16], [2.2, 15.09, 28.04], [2.14, 19.26, 6.94], [4.28, 17.12, 6.89], [0.0, 17.12, 9.88], [2.13, 19.25, 9.85], [2.14, 19.25, 12.86], [0.0, 17.11, 12.86], [0.0, 17.11, 15.89], [2.14, 19.25, 15.89], [2.14, 19.25, 18.91], [0.0, 17.11, 18.91], [0.0, 17.11, 21.94], [2.14, 19.25, 21.94], [2.15, 19.28, 24.86], [4.29, 17.09, 24.92], [0.01, 17.28, 27.85], [2.01, 19.3, 27.65], [2.91, 20.57, 49.88], [2.91, 1.56, 50.73], [0.77, 2.22, 49.37], [0.77, 4.95, 49.25], [0.77, 20.08, 46.73], [0.77, 1.35, 46.83], [2.91, 2.21, 45.54], [2.91, 4.87, 45.53], [2.91, 20.04, 43.04], [2.91, 1.31, 43.05], [0.77, 2.21, 41.78], [0.77, 4.87, 41.77], [0.77, 20.04, 39.28], [0.77, 1.31, 39.29], [2.91, 2.21, 38.03], [2.91, 4.87, 38.02], [2.91, 20.04, 35.53], [2.91, 1.31, 35.54], [0.77, 2.16, 34.18], [0.78, 4.86, 34.28], [1.32, 19.72, 31.73], [0.53, 0.98, 31.75], [2.6, 2.06, 30.53], [2.98, 4.68, 30.81], [2.91, 13.44, 49.88], [2.91, 15.81, 50.73], [0.77, 16.48, 49.37], [0.77, 19.21, 49.25], [0.77, 12.95, 46.73], [0.77, 15.61, 46.83], [2.91, 16.47, 45.54], [2.91, 19.13, 45.53], [2.91, 12.91, 43.04], [2.91, 15.57, 43.05], [0.77, 16.47, 41.78], [0.77, 19.13, 41.77], [0.77, 12.91, 39.28], [0.77, 15.57, 39.29], [2.91, 16.47, 38.03], [2.91, 19.13, 38.02], [2.91, 12.91, 35.53], [2.91, 15.57, 35.54], [0.78, 16.6, 34.41], [0.81, 19.19, 34.29], [0.71, 13.11, 32.21], [0.48, 15.69, 31.94], [2.58, 16.01, 30.44], [3.47, 18.84, 30.5], [2.91, 6.31, 49.88], [2.91, 8.68, 50.73], [0.77, 9.35, 49.37], [0.77, 12.08, 49.25], [0.77, 5.82, 46.73], [0.77, 8.48, 46.83], [2.91, 9.34, 45.54], [2.91, 12.0, 45.53], [2.91, 5.78, 43.04], [2.91, 8.44, 43.05], [0.77, 9.34, 41.78], [0.77, 12.0, 41.77], [0.77, 5.78, 39.28], [0.77, 8.44, 39.29], [2.91, 9.34, 38.03], [2.91, 12.0, 38.02], [2.91, 5.78, 35.53], [2.91, 8.44, 35.54], [0.76, 9.19, 34.14], [0.78, 11.85, 34.45], [0.84, 5.85, 31.81], [0.36, 8.52, 31.54], [2.4, 9.84, 30.44], [2.86, 12.41, 30.83]], "largest_force_eV_per_A": 0.03}, "notes_on_the_results": {"warnings": ["r²SCAN all but closes LaP's gap, so its edges are less sure."]}, "run_times": ["structure search with the learned potential PET-MAD and D3 (152 atoms): 148 s on 16 vCPUs (AMD EPYC).", "r²SCAN+rVV10 potentials and edges of a bulk crystal in our DFT code, 2 runs (2 to 4 atoms): 5 to 6 s each on 16 vCPUs (AMD EPYC).", "HSE06 band edges of a bulk crystal in our DFT code, 2 runs (2 to 4 atoms): 6 to 26 s each on 16 vCPUs (AMD EPYC, Intel Xeon).", "r²SCAN+rVV10 relaxation of a slab in our DFT code, 3 runs (72 to 152 atoms): 96 to 1,546 s each on 16 vCPUs (Intel Xeon).", "r²SCAN+rVV10 single point of a slab in our DFT code, 3 runs (72 to 152 atoms): 52 to 836 s each on 16 vCPUs (AMD EPYC, Intel Xeon)."]}